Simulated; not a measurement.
{"what": "One Ar atom of 50 eV hits a monolayer of WSe₂, along the normal, as an ion from a plasma would", "aimed_at": "point 1 of an evenly scattered sequence", "series": "Other records change one of the energy, the projectile, the angle, the aim and the surface.", "method": "Born–Oppenheimer dynamics on r²SCAN forces from plane-wave PAW DFT in VASP, at a cutoff of 400 eV, with the PAW files Se_GW, W_sv_GW and Ar_GW, the Γ point, Gaussian smearing of 0.08 eV and no dipole correction. Our script moved the atoms by velocity Verlet, with a varying time step. The slab was relaxed in r²SCAN, to forces of 0.03 eV/Å, and starts at rest, with no thermal or zero-point motion. The Ar arrives as a neutral atom with 50 eV far from the surface, and stands for an ion that has been neutralised on its way in. Atoms over 6.8 Å to the side of the first contact have a weak friction, which takes up what would have spread sideways, unless the projectile has touched them or they're off their sites. Spin-polarised states are tried as atoms come loose. They're also tried every 70 steps while a bond is broken. From 434 fs on, up to 32 more trials come every four steps while a recoil of B, C, N, O, S, Se, Mo or W that has been torn from its bonds has no moment, or has come back with a high spin (when a lower one is tried), and up to 20 of them every ten steps while a bond is broken and there's no spin. A torn recoil counts as loose. If a trial's state is lower, and the atom or group that gains the moment is loose, that gets the difference back as motion, having been pulled back by too high a state. Otherwise the difference is lost. Whatever comes clear of the slab is taken out of the cell, and its energy is corrected for the rest of its way by calculating it and the slab apart. The run ends 60 fs after the last atom had 1 eV or was on its way out, or at a limit of time or steps. It goes on for up to 510 fs after the hardest collision while a halogen, or a projectile heavier than He, is driven in and most of the energy is potential, since it may then rebound. If a bond has changed, or the slab has gained or lost an atom, it's then relaxed with its back held, which is a sudden quench.", "surface": "The sheet has the bulk crystal's lattice, and hangs free. For this impact it was repeated sideways, to 1.94 times the area. The cell is W₃₁Se₆₂, over 292 Å², and 3.3 Å thick.", "known_errors": "This is one trajectory, and no yield or mean. The first collision changes smoothly with the aim and the energy, but what leaves and what damage stays can change wholly with a shift of a few tenths of an Å, as a real surface's vibrations would bring. The surface is undamaged, where one under a plasma is soon disordered. The electrons stay in their ground state, so an ion's neutralisation energy and any heating of the electrons are left out. Along the part of its path that lies no more than 1 Å outside the slab, Lindhard and Scharff's formula puts the projectile's loss to them at 0.3 eV (under 1% of its energy), which is only a rough guide for so slow an atom, and ignores the slab's gap, which should lessen it. The usual cells' sizes and frictions were tested with the learned potential NEP89 and a ZBL repulsion, on 780 impacts of Ar at 25 to 75 eV on 13 surfaces, against cells of about 800 to 1,500 atoms, which for the amorphous ones were wider but no deeper. The projectile's fate was the same in 97%, and the energy that it kept differed by a mean 0.4% of the impact's. Where either cell lost an atom off its top, both lost as many in about 70%. The counts of broken bonds differed by 28% of their mean. The sheet has no substrate, which would stiffen it, and could catch or send back what passes through. This sort of impact hasn't been checked against measurements.", "depths": "Depths count down from the host's top, which is the highest atom of its own elements in the slab at rest, outside any loose molecule, and are negative above that. Bonds are judged by distance.", "first_atoms_near_the_line_of_flight_in_r²SCAN": [{"atom": "Se", "depth_Å": 0.0, "off_the_line_by_Å": 0.51, "bonded_to": "3 W", "its_shortest_bond_Å": 2.53, "Bader_charge_e": -0.57}, {"atom": "W", "depth_Å": 1.67, "off_the_line_by_Å": 1.48, "bonded_to": "6 Se", "its_shortest_bond_Å": 2.53, "Bader_charge_e": 1.14}, {"atom": "W", "depth_Å": 1.67, "off_the_line_by_Å": 1.98, "bonded_to": "6 Se", "its_shortest_bond_Å": 2.53, "Bader_charge_e": 1.14}, {"atom": "Se", "depth_Å": 3.33, "off_the_line_by_Å": 0.51, "bonded_to": "3 W", "its_shortest_bond_Å": 2.53, "Bader_charge_e": -0.57}], "outcome_in_r²SCAN": "The Ar is reflected, and keeps 12.53 eV (25.1% of its energy). Nothing else leaves within 676 fs. No bond is left broken or new.", "the_trajectory_in_r²SCAN": {"fs": 676, "steps": 162, "the_projectile's_greatest_depth_Å": -0.97, "its_closest_approaches_Å": {"Se": 1.39, "W": 2.87}, "falls_to_a_lower_electronic_state": ["0.32 eV at 148 fs"], "what_came_clear": [{"what": "Ar", "through": "the top", "clear_after_fs": 80, "kinetic_energy_far_away_eV": 12.53, "degrees_from_the_normal": 25, "turned_by_degrees": 155, "cost_of_the_rest_of_its_way_when_taken_out_eV": 0.01}], "greatest_kinetic_energy_of_one_of_the_slab's_atoms_eV": {"Se": {"in_the_trajectory": 26.45, "from_a_head-on_collision_of_two_free_atoms": 44.62}, "W": {"in_the_trajectory": 11.77, "from_a_head-on_collision_of_two_free_atoms": 29.33}}, "where_the_energy_is_at_the_end_eV": {"the_motion_of_all_that_left": 12.53, "the_motion_of_all_that_stayed": 10.92, "potential_energy": 18.25, "taken_up_by_friction": 8.11, "lost_in_changes_of_electronic_state": 0.4, "lost_by_the_total's_error": -0.21}, "some_steps": {"columns": ["fs", "the projectile's depth, Å", "its kinetic energy, eV", "its nearest atom, Å", "the slab's kinetic energy, eV", "the potential energy, eV"], "rows": [[0.8, -3.82, 50.01, "Se 3.85", 0.0, -0.01], [5.0, -3.17, 49.92, "Se 3.21", 0.0, 0.08], [9.2, -2.52, 49.05, "Se 2.57", 0.0, 0.95], [13.5, -1.87, 43.96, "Se 1.95", 0.09, 5.94], [18.4, -1.24, 21.57, "Se 1.43", 3.16, 25.36], [19.6, -1.13, 13.92, "Se 1.39", 6.79, 29.59], [28.0, -0.99, 12.59, "Se 2.16", 26.01, 11.46], [36.5, -1.15, 10.47, "Se 1.99", 15.02, 24.82], [46.0, -1.55, 9.74, "Se 2.07", 20.61, 19.84], [55.1, -2.12, 11.83, "Se 2.60", 23.37, 15.0], [71.9, -3.29, 12.54, "Se 3.75", 23.68, 14.01], [80.3, -3.88, 12.55, "Se 4.27", 22.61, 15.08], [123.7, null, null, null, 13.97, 23.59], [670.2, null, null, null, 11.21, 18.08]]}}, "the_hardest_collision": {"about": "The step with the greatest force on the projectile, before anything had left. Its potential energy counts from the slab at rest and the projectile far away, and is a single point in each method on r²SCAN's structures.", "fs": 19.6, "depth_Å": -1.13, "nearest_atom": "Se", "distance_Å": 1.39, "r²SCAN_force_eV_per_Å": 97.3, "the_projectile's_kinetic_energy_eV": 13.92, "potential_energy_eV": {"r²SCAN": 29.59, "r²SCAN+rVV10": 29.42, "PBEsol": 28.71, "RPBE": 30.15}, "the_methods'_spread": "1.44 eV, which is 3% of the impact's energy"}, "starting_structure": {"about": "36 atoms at and beneath the first contact, relaxed in r²SCAN. All places are in Cartesian Å, with x and y from the aim, and z from the host's top. The line of flight crosses x = y = 0 at z = 2.00.", "cell": [[11.55, -14.289, 0.0], [6.6, 17.147, 0.0], [0.0, 0.0, 17.3]], "r²SCAN_gap_on_these_k-points_eV": 2.23, "atoms": ["Se -0.51 -0.01 0.00", "Se 2.79 -0.01 0.00", "Se 1.14 2.85 0.00", "Se 1.14 -2.87 0.00", "Se -2.16 2.85 0.00", "Se -2.16 -2.87 0.00", "Se -3.81 -0.01 0.00", "Se 4.44 2.85 0.00", "Se 4.44 -2.87 0.00", "Se -0.51 5.70 0.00", "Se -0.51 -5.73 0.00", "Se 6.09 -0.01 0.00", "Se -5.46 2.85 0.00", "Se -5.46 -2.87 0.00", "Se 2.79 5.70 0.00", "W 1.14 0.94 -1.67", "W -0.51 -1.92 -1.67", "W -2.16 0.94 -1.67", "W 2.79 -1.92 -1.67", "W -0.51 3.80 -1.67", "W -3.81 -1.92 -1.67", "W 4.44 0.94 -1.67", "W 2.79 3.80 -1.67", "W 1.14 -4.78 -1.67", "W -2.16 -4.78 -1.67", "W -3.81 3.80 -1.67", "W -5.46 0.94 -1.67", "Se -0.51 -0.01 -3.33", "Se 2.79 -0.01 -3.33", "Se 1.14 2.85 -3.33", "Se 1.14 -2.87 -3.33", "Se -2.16 2.85 -3.33", "Se -2.16 -2.87 -3.33", "Se -3.81 -0.01 -3.33", "Se 4.44 2.84 -3.33", "Se 4.44 -2.87 -3.33"]}, "run_times": ["r²SCAN relaxation in VASP (93 atoms): 1,131 s on 32 vCPUs (AMD EPYC).", "single points of a free atom or molecule in VASP, in several spin states (r²SCAN) (1 atoms): 32 s on 16 vCPUs (AMD EPYC).", "a leg of a r²SCAN trajectory in VASP, 6 runs (94 atoms): 5,898 to 9,477 s each on 32 vCPUs (AMD EPYC, Intel Xeon).", "single points in VASP (r²SCAN, r²SCAN+rVV10, PBEsol, RPBE), 2 runs (93 to 94 atoms): 369 to 489 s each on 32 vCPUs (AMD EPYC, Intel Xeon).", "single points of a free atom or molecule in VASP, in several spin states (r²SCAN, r²SCAN+rVV10, PBEsol, RPBE) (1 atoms): 54 s on 16 vCPUs (AMD EPYC).", "r²SCAN relaxation in VASP, after an impact (93 atoms): 4,466 s on 32 vCPUs (Intel Xeon).", "r²SCAN single point in VASP, with Bader's charges by critic2 (93 atoms): 375 s on 32 vCPUs (Intel Xeon)."]}